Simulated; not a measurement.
{"formula": "Lu2Ir2O7", "space_group": "Fd-3m", "property": "orbital make-up of the electronic states", "method": {"name": "r²SCAN, with Löwdin's projections of the states", "program": "our DFT code", "known_error": "In our tests on 61 crystals, our DFT code and VASP agreed within 0.05 eV on a centre and 1 point on a share nine times in ten, but another choice of orbitals often changes a share by 10 to 60% of itself, and typically moves a centre by 0.1 eV, or by 0.3 for an early metal's d and 0.7 for a metal's p."}, "notes": ["Our DFT code projects the states on free atoms' orbitals, made orthogonal by Löwdin's method, and our own script averages over energy, so counts and shares are approximate.", "A shell's centre is the mean energy of the middle 80% of its filled states, over all its element's atoms, and its marks are the means around their 10% and 90% points. Its count includes its share of the bonds, so a formally empty shell has one too.", "What a shell has below the lowest energy that is counted, as in the 2s bands of N, O and F, is left out, so its count can be short.", "Energies are from the Fermi level, and states are counted down to −12 eV. A shell may have gaps between its marks, so its centre is a mean and needn't be a level. Weight in a distant band can pull a mark far out, and the centre too.", "Densities of states are of both spins, and are converged to about 5%, except beside narrow peaks and in dips. Those at the Fermi level are averaged over about 0.1 eV, so beside a steep edge they take in its tail.", "The rest of the states lies in shells that aren't named, such as most elements' outer s, or in no orbital, as between the atoms. Most metals' empty p shells aren't projected on, so their neighbours' counts and shares take in part of that weight.", "The d shell of Lu is wide enough to take in part of the neighbours' states, so its weight in the filled states and at the Fermi level can be too high.", "r²SCAN puts Lu's filled 4f levels too high, so their centre is too shallow.", "These states are calculated without spin–orbit coupling, which would split Ir 5d and Lu 4f.", "The remaining notes are on the crystal's structure and ground state.", "Without a U, r²SCAN can turn an insulating oxide or halide with moments into a metal.", "The magnetic orders were compared without spin–orbit coupling, which is strong on Ir, and can change which is lowest.", "r²SCAN can give a metal moments that are too large, or that the real one lacks, and can choose the wrong order."], "caution": "The crystal's structure or ground state is in some doubt; see the notes after the results.", "structure": {"origin_choice": 2, "cell": {"a": 10.066}, "sites": [["Lu", "16c", 0, 0, 0], ["Ir", "16d", 0.5, 0.5, 0.5], ["O", "8a", 0.125, 0.125, 0.125], ["O", "48f", 0.4102, 0.125, 0.125]], "relaxed_in": "r²SCAN", "starting_structure": "a guess, made by putting other elements into another crystal's structure, and relaxing or resizing it with learned potentials"}, "values": {"filled_shells": {"Lu 5d": {"electrons_per_atom": 1.1, "centre_eV": -4.84, "lower_mark_eV": -7.0, "upper_mark_eV": -2.1}, "Lu 4f": {"electrons_per_atom": 14.0, "centre_eV": -3.66, "lower_mark_eV": -4.1, "upper_mark_eV": -3.2}, "Ir 5d": {"electrons_per_atom": 6.7, "centre_eV": -3.24, "lower_mark_eV": -7.4, "upper_mark_eV": -0.4}, "O 2p": {"electrons_per_atom": 4.9, "centre_eV": -4.55, "lower_mark_eV": -7.2, "upper_mark_eV": -1.9}}, "states_at_the_fermi_level_per_eV_per_atom": 0.24, "mean_states_per_eV_per_atom_in_ranges_from_the_fermi_level": {"−1.5 to 0 eV": 0.57, "−0.3 to 0 eV": 0.35, "0 to 0.3 eV": 0.16, "0 to 1.5 eV": 0.12}, "shares_at_the_fermi_level_percent": {"Ir 5d": 67, "O 2p": 29, "Lu 5d": 2, "the rest": 2}, "states_at_the_fermi_level_per_eV_per_atom_of_its_element": {"Lu 5d": 0.03, "Lu 4f": 0.002, "Ir 5d": 0.87, "O 2p": 0.11}}, "ground_state": {"method": "r²SCAN", "program": "our DFT code", "energy_above_hull_meV_per_atom": 2, "magnetic_order": "ferromagnetic", "kind_of_order_is_decided_in_this_method": false}, "notes_on_the_results": {"notes": ["Within 1.5 eV of the Fermi level the density of states, per eV and atom and averaged over about 0.1 eV, is highest (0.86) at −0.75 eV. It stays above half of that from −1.18 to −0.23 eV. Within 1.5 eV of the Fermi level it is lowest (0.000) at the upper end of that range.", "The remaining notes are on the crystal's structure and ground state.", "The magnetic order is undecided, since the lowest states are too close to rank with confidence.", "The Ir ions lie on a symmetry axis and, by a rough count from the net moment, may have their d level partly filled, and no run started from a Jahn–Teller distortion that alternates from ion to ion. So r²SCAN could have missed a gap that needs such a distortion, or an order of the orbitals or charges.", "Spin–orbit coupling takes the ground state's density of states at the Fermi level from 0.24 to 0.35 per eV per atom.", "Spin–orbit coupling takes the ground state's largest spin moment from 0.49 to 0.34 μB."]}, "run_times": {"this_property": ["Our DFT code, r²SCAN single point with density of states (22 atoms, 6×6×6 k-mesh, 12×12×12 k-mesh for the density of states, spin-polarised): 58 s on 16 vCPUs (AMD EPYC)."]}}